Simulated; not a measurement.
{"formula": "Nb2Mn4Si5", "space_group": "Ibam", "property": "magnetocrystalline anisotropy and orbital moments", "method": {"name": "r²SCAN with spin–orbit coupling, in the projected form, by second variation, summed by tetrahedra, without the spins' canting", "program": "dft", "known_error": "On 20 ferromagnetic metals in our tests, given their measured structures and orders, it had the measured easy direction for 16 and the anisotropy constant within a factor of two for 10, but another order can reverse its sign. r²SCAN has no unique form for spins that can tilt. On 60 random magnets with small cells, in the DFT code but with smearing, older PAW data and coarser k-meshes, the spin–orbit part in its multicollinear form, which we trust less, differed from the projected form's by a median of 21%, and had the other sign for 6."}, "notes": ["In the calculated order, spins are parallel out to 3.02 Å, and opposed in all of the Mn2–Mn2 pairs at 3.13 Å and in all at 4.12 Å. An element's sites are numbered as they come in the structure. The real crystal's pattern can be another.", "The anisotropy is for 0 K, and includes the dipolar energy. We haven't tested the orbital moments against measurements.", "The remaining notes are on the crystal's structure and ground state.", "r²SCAN can give a metal moments that are too large, or that the real one lacks, and can choose the wrong order."], "values": {"anisotropy_constant_MJ_per_m3": 0.093, "anisotropy_energy_meV_per_magnetic_atom": 0.021, "easy_axis": "c", "hard_axis": "a", "direction_is_clear_of_the_k_point_error": false, "orbital_moments_μB": {"spins along c": {"Mn1": 0.027, "Mn2": 0.029}, "spins along b": {"Mn1": 0.025, "Mn2": 0.031}}}, "structure": {"cell": {"a": 7.478, "b": 15.674, "c": 4.971}, "sites": [["Nb", "8j", 0.118, 0.1402, 0], ["Mn", "8g", 0, 0.3078, 0.25], ["Mn", "8j", 0.2447, 0.4394, 0], ["Si", "4a", 0, 0, 0.25], ["Si", "8j", 0.0775, 0.5666, 0], ["Si", "8j", 0.2061, 0.7878, 0]], "relaxed_in": "r²SCAN", "starting_structure": "a guess, made by putting other elements into another crystal's structure, and relaxing or resizing it with learned potentials"}, "ground_state": {"method": "r²SCAN", "program": "dft", "energy_above_hull_meV_per_atom": 0, "magnetic_order": "antiferromagnetic"}, "notes_on_the_results": {"notes": ["Spin–orbit coupling is added to the collinear state by second variation. In r²SCAN the spin moments within atomic spheres are Mn1 ±2.62, Mn2 ±2.64, Si2 ±0.03 μB.", "The easiest direction comes out as c. Spins along b cost 0.0212 meV per magnetic atom more, and along a, the hardest, 0.0657. The barrier between the first two is K = 0.093 MJ/m³, to within about 0.062 from the k-points and how they are summed. K is too near its error, so which direction is easier isn't settled.", "In meV per magnetic atom, the energy along b less that along c is made of −0.008 from spin–orbit coupling in second variation with smearing, −0.021 from removing the smearing and +0.050 from the dipolar fields between the atoms (without a sample's shape). Half the change in each element's spin–orbit energy is Nb −0.013, Mn +0.001, Si +0.004. That splits what two elements cause together equally between them, and would add up to the first part if second order were exact. The shares leave out what removing the smearing adds, so they are at best a rough guide to which element causes the anisotropy.", "Orbital moments are means over a site's atoms, projected on orthogonalised (Löwdin) atomic orbitals, in second variation, and positive where parallel to the atom's spin.", "The dipolar part is summed over the spin density of the run without spin–orbit coupling. It leaves out each atom's field on itself, taking an atom to be all the points that lie nearest to it. With touching spheres as the atoms, it would be +0.051 meV per magnetic atom, in place of +0.050.", "In its projected form, r²SCAN sees the spin density only along the direction that is being tested, so a tilt of the spins away from that direction has no exchange field. Symmetry lets the spins cant when they lie along some of these directions. The projected form leaves out the energy of that canting, which can exceed the whole anisotropy, and reverse its sign.", "The finest k-mesh has 1,080 points. The directions' energies are summed on it by tetrahedra, which have no smearing but converge more slowly with the k-mesh. The density, the spin and orbital moments and the elements' shares have a Gaussian smearing of 0.1 eV. The PAW data and the cutoff, of 528 eV, are the defaults of the DFT code."]}, "run_times": {"this_property": ["r²SCAN single point (22 atoms, 135 k-points, spin-polarised): 37 s on 8 vCPUs (Intel Xeon).", "NumPy and SciPy, dipolar sum over the spin density: 10 s on 8 vCPUs (Intel Xeon).", "r²SCAN single point with force-theorem magnetic anisotropy, continued from the converged state (22 atoms, 135 k-points, 1,080-point k-mesh for the non-self-consistent bands, spin-polarised): 7.5 min on 8 vCPUs (Intel Xeon).", "Together these used 67 vCPU-minutes."]}}